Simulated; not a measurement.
{"material": "amorphous Si₈₅Mg₁₅ oxynitride with 24% N", "family": "silicate, aluminate and oxynitride glasses", "design": {"Al": 0, "Mg": 15, "Sr": 0, "La": 0, "Y": 0, "Sc": 0, "Ta": 0, "Ti": 0, "nitrogen": 24}, "nominal_atomic_percent": {"Si": 32.05, "Mg": 5.66, "O": 47.34, "N": 14.95}, "method": "One small cell of this glass, which a learned potential quenched from the melt. r²SCAN in the DFT code relaxed the atoms without spin, in a cell whose volume the potential had set, and HSE06 was run on the result. A gap lies between a cell's highest filled and lowest empty levels at Γ, so tail and defect states count. The formation energy is from the elements' crystals and O₂ and N₂ molecules, with no correction. The quench is many orders of magnitude faster than any real melt's, and the glass has no hydrogen or pores, so a deposited film may be denser or lighter. This composition may crystallise, unmix or lose nitrogen when it is really melted.", "check_against_measurements": "None of these values has been checked against measurements.", "atoms_in_the_cell": {"Mg": 4, "N": 12, "O": 38, "Si": 26}, "shows_crystalline_order": false, "formation_energy_ev_per_atom": -2.394, "r2scan_gap_ev": 3.961, "hse06_gap_ev": 4.916, "relaxation": {"converged": true, "steps": 8, "energy_change_ev": -0.116, "largest_force_left_ev_per_angstrom": 0.013}, "structure_from_the_learned_potential": {"cubic_cell_side_angstrom": 10.179, "positions_angstrom": {"Mg": [[6.689, 1.025, 1.015], [6.044, 7.973, 3.129], [7.99, 0.437, 3.732], [7.661, 8.632, 0.318]], "N": [[3.304, 7.662, 0.569], [3.175, 6.069, 8.37], [3.029, 8.562, 3.345], [4.807, 6.514, 2.579], [0.798, 1.055, 7.546], [1.574, 3.748, 8.16], [6.913, 8.835, 7.149], [3.62, 0.008, 1.163], [5.915, 4.311, 3.597], [1.49, 9.304, 5.735], [1.746, 0.817, 3.433], [7.739, 7.109, 9.109]], "O": [[3.22, 2.056, 6.626], [7.144, 4.513, 5.928], [6.21, 5.188, 0.588], [9.588, 0.899, 5.128], [9.985, 5.255, 2.588], [9.936, 9.134, 3.635], [0.62, 3.063, 5.781], [2.101, 6.191, 2.647], [4.003, 2.341, 3.398], [3.501, 7.491, 5.95], [4.877, 9.043, 9.069], [5.932, 8.831, 1.315], [1.863, 5.455, 6.052], [8.515, 10.083, 1.717], [2.065, 8.786, 8.407], [1.054, 6.505, 9.433], [1.777, 4.567, 0.631], [8.728, 5.201, 0.455], [7.12, 9.022, 4.363], [8.545, 2.517, 7.012], [9.541, 4.945, 7.029], [5.428, 0.888, 7.506], [7.142, 0.058, 9.449], [4.529, 5.103, 6.041], [6.662, 1.665, 2.954], [6.18, 6.82, 5.01], [2.508, 2.237, 1.339], [7.437, 6.264, 2.557], [9.689, 8.833, 7.855], [5.572, 2.126, 5.299], [8.452, 7.248, 6.206], [4.134, 10.011, 5.431], [7.38, 4.404, 8.514], [9.254, 7.647, 1.474], [1.057, 9.383, 1.416], [1.653, 3.655, 3.214], [2.967, 1.55, 9.15], [5.171, 2.073, 0.449]], "Si": [[4.562, 1.223, 6.198], [7.441, 5.538, 9.671], [2.168, 2.108, 7.895], [0.681, 10.167, 4.511], [5.577, 2.608, 3.729], [0.853, 4.385, 6.705], [8.876, 6.068, 1.79], [6.105, 9.827, 8.274], [2.471, 2.308, 2.947], [5.901, 5.183, 5.143], [9.777, 9.101, 2.017], [2.44, 7.423, 9.243], [3.059, 8.803, 5.111], [8.131, 4.112, 7.119], [9.914, 1.862, 6.451], [3.302, 6.023, 6.633], [8.319, 7.909, 7.734], [5.978, 5.422, 2.217], [4.508, 8.905, 0.469], [3.676, 1.559, 0.43], [3.328, 7.142, 2.274], [2.401, 9.803, 2.295], [1.891, 5.061, 9.243], [1.34, 4.87, 2.191], [0.953, 9.482, 7.416], [7.11, 8.041, 5.652]]}}, "structure_relaxed_by_dft": {"cubic_cell_side_angstrom": 10.179, "positions_angstrom": {"Mg": [[6.682, 1.106, 0.948], [6.079, 7.936, 3.097], [7.993, 0.401, 3.69], [7.644, 8.654, 0.304]], "N": [[3.323, 7.658, 0.583], [3.146, 6.084, 8.377], [3.042, 8.555, 3.35], [4.798, 6.485, 2.605], [0.784, 1.063, 7.548], [1.573, 3.771, 8.17], [6.906, 8.851, 7.142], [3.639, 0.022, 1.158], [5.916, 4.288, 3.602], [1.489, 9.314, 5.744], [1.767, 0.814, 3.418], [7.749, 7.109, 9.109]], "O": [[3.193, 2.047, 6.611], [7.11, 4.535, 5.962], [6.196, 5.199, 0.588], [9.608, 0.914, 5.135], [9.995, 5.174, 2.581], [9.926, 9.177, 3.641], [0.611, 3.088, 5.802], [2.049, 6.244, 2.625], [4.048, 2.301, 3.329], [3.496, 7.501, 5.968], [4.878, 9.064, 9.07], [5.934, 8.814, 1.314], [1.846, 5.479, 6.063], [8.526, 10.029, 1.69], [2.047, 8.784, 8.414], [1.067, 6.506, 9.511], [1.844, 4.563, 0.648], [8.717, 5.184, 0.464], [7.126, 8.996, 4.352], [8.522, 2.522, 6.991], [9.527, 4.941, 7.063], [5.394, 0.91, 7.517], [7.135, 0.086, 9.438], [4.494, 5.095, 6.022], [6.69, 1.666, 2.922], [6.154, 6.814, 5.026], [2.488, 2.243, 1.307], [7.444, 6.241, 2.557], [9.673, 8.834, 7.842], [5.571, 2.099, 5.28], [8.433, 7.248, 6.207], [4.129, 10.006, 5.435], [7.383, 4.389, 8.541], [9.28, 7.607, 1.517], [1.071, 9.348, 1.418], [1.751, 3.684, 3.228], [2.978, 1.547, 9.13], [5.148, 2.119, 0.429]], "Si": [[4.542, 1.226, 6.196], [7.438, 5.543, 9.68], [2.162, 2.124, 7.902], [0.702, 0.009, 4.514], [5.597, 2.586, 3.713], [0.843, 4.41, 6.72], [8.894, 6.032, 1.809], [6.097, 9.85, 8.265], [2.502, 2.3, 2.913], [5.873, 5.178, 5.141], [9.791, 9.07, 2.023], [2.432, 7.434, 9.271], [3.055, 8.804, 5.115], [8.113, 4.116, 7.136], [9.906, 1.881, 6.459], [3.295, 6.029, 6.646], [8.295, 7.91, 7.728], [5.977, 5.405, 2.215], [4.522, 8.904, 0.467], [3.673, 1.57, 0.417], [3.332, 7.133, 2.285], [2.425, 9.787, 2.281], [1.912, 5.073, 9.267], [1.372, 4.871, 2.193], [0.939, 9.483, 7.429], [7.096, 8.032, 5.653]]}}, "run_times": ["a learned potential's quench at 7 K/ps in LAMMPS, 4 melts to a run, 4 runs (400 to 403 atoms): 3,280 to 4,718 s each on 4 vCPUs (AMD EPYC, Intel Xeon).", "a learned potential's quench of 6 small cells in LAMMPS (80 atoms): 220 s on 4 vCPUs (AMD EPYC).", "r²SCAN relaxation, 6 runs (79 to 82 atoms): 34 to 53 s each on 16 vCPUs (Intel Xeon).", "r²SCAN single point, 6 runs (79 to 82 atoms): 9 to 14 s each on 16 vCPUs (Intel Xeon).", "HSE06 single point, 6 runs (79 to 82 atoms): 18 to 33 s each on 16 vCPUs (AMD EPYC, Intel Xeon)."]}